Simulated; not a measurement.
{"formula": "Ac3Re2O10", "space_group": "C2/m", "property": "magnetic ground state among collinear orders", "method": {"name": "r²SCAN", "program": "dft", "known_error": "On insulators without a U in our tests, it told rightly whether a magnet has a net moment or is an antiferromagnet in 124 of 135, missed measured ordered moments by 0.4 μB on average, and gave an order to 9 of 22 that really have none."}, "notes": ["The moments are spins alone, and a site's is that within a sphere whose radius is about 0.4 of its atom's shortest bond.", "A label such as O3 counts that element's sites, in the structure's order.", "The values with spin–orbit coupling rest on a further run, with no atom moved and the spins started along c. All the others leave it out."], "caution": "Some of these results are doubtful; see the notes after them.", "values": {"magnetic_order": "antiferromagnetic", "kind_of_order_is_decided_in_this_method": true, "net_moment_μB_per_formula_unit": 0.0, "site_moments_μB": {"Re": [0.16, -0.16], "O3": [0.05, -0.05], "O4": [0.03, -0.03]}, "with_spin_orbit": {"sizes_of_spin_moments_μB": {"Re": 0.15}}, "without_it_on_the_same_k_points": {"sizes_of_spin_moments_μB": {"Re": 0.16}}, "list_of_orders": [{"order": "the ground state's order (spins opposed in half of the Re–Re pairs at 5.51 Å, half at 5.72 Å and none at 5.74 Å)", "energy_meV_per_magnetic_atom": -4.7}, {"order": "spins opposed in half of the Re–Re pairs at 5.51 Å, half at 5.72 Å and all at 5.74 Å", "energy_meV_per_magnetic_atom": -4.7}, {"order": "spins opposed in none of the Re–Re pairs at 5.51 Å, none at 5.72 Å and all at 5.74 Å", "energy_meV_per_magnetic_atom": -0.9}, {"order": "spins opposed in all of the Re–Re pairs at 5.51 Å, all at 5.72 Å and all at 5.74 Å", "energy_meV_per_magnetic_atom": -0.7}, {"order": "parallel spins", "energy_meV_per_magnetic_atom": 0}]}, "structure": {"cell": {"a": 8.1, "b": 8.084, "c": 7.252, "beta": 116.04}, "sites": [["Ac", "2a", 0, 0, 0], ["Ac", "4h", 0, 0.2579, 0.5], ["Re", "4i", 0.3658, 0, 0.8266], ["O", "4i", 0.1014, 0, 0.7226], ["O", "4i", 0.3223, 0, 0.5314], ["O", "4i", 0.3604, 0, 0.0976], ["O", "8j", 0.1345, 0.2706, 0.2092]], "relaxed_in": "r²SCAN", "starting_structure": "a guess, made by putting other elements into another crystal's structure, and relaxing or resizing it with learned potentials"}, "ground_state": {"method": "r²SCAN", "program": "dft", "energy_above_hull_meV_per_atom": 0}, "notes_on_the_results": {"notes": ["By their coarse meshes of k-points, the list's energies can be several meV off.", "Spins are parallel out to 2.50 Å, and opposed in half of the Re–Re pairs at 5.51 Å and in half at 5.72 Å. The spins form alternating (1 1 −1) layers, 5.0 Å apart.", "This is the lowest state found from 13 collinear starts. The list's distances and energies, per Re, are from rougher runs with fewer k-points, on the structure relaxed from parallel spins. With the full k-points, and relaxed only where that promised a gain, this state lies 4.8 meV per Re below parallel spins. Relaxing this order promised next to no gain, so its structure is the one to which the parallel start relaxed. The list leaves out further states, from +0.4 up.", "In r²SCAN, a gap as narrow as this crystal's is often half the real one, or less."]}}